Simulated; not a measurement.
{"material": "F-43m BeTe(110) on Fm-3m Ba₂MgWO₆(110)", "family": "junctions of semiconductors and insulators", "design": {"substrate": "Ba2MgWO6", "film": "BeTe", "fit": 1}, "method": "One abrupt interface between two stoichiometric slabs in vacuum, at 0 K, with the film strained to the substrate. Indices are on the axes of each space group's standard setting. Each crystal was relaxed beforehand in r²SCAN+rVV10 in VASP. The learned potential PET-MAD ranked its faces and endings, and with D3 chose the arrangement, and but for magnetic metals and some other magnets set the film's thinning and inner displacements and each slab's far face, which DFT holds as they are. r²SCAN+rVV10 in our DFT code (PAW, 480 eV, dipole correction) relaxed up to 6 Å on each side of the interface, and the same atoms of each slab alone, for up to three pairs of endings. The values are those of the pair with the highest work of separation less the cost of its two cuts, which is the potential's less what the bare slabs gain in DFT. Band edges are those of the unstrained bulk crystals in HSE06, plus any spin–orbit shift from r²SCAN in VASP, lined up by the atoms' potentials in each slab's middle, and followed to the interface along any field there.", "check_against_measurements": {"summary": "The valence offsets were compared with published measurements on 103 pairs, whatever face was measured, and the conduction offsets on 40, many of them derived from measured gaps. They were 0.91 and 0.93 eV off (root mean square). Half of the valence offsets were within 0.38 eV, but 19 missed by over 1 eV, and the worst by 3.9 eV. Sorted afterwards, those with a face that is said to be made neutral by a partly filled plane, or with a warning of a field, did no better than predicting no change, and those with a gap of over 6 eV were about 1.2 eV off. The work and the dipole are unchecked. About a fifth of the library was added after this comparison: most of its magnets, ordered alloys and semimetals, every crystal of over 24 atoms, and those with Pr, Nd or a noble gas.", "properties": {"valence offset": {"bar": "missed, with a mean error in a change of 0.92 eV, against a bar of 0.35 and 1.76 for predicting no change", "least_change_taken_as_resolved": "0.95 eV"}, "conduction offset": {"bar": "missed, with a mean error in a change of 0.70 eV, against a bar of 0.35 and 1.42 for predicting no change", "least_change_taken_as_resolved": "0.95 eV"}}}, "known_limit": "Our DFT code often warns that a k-mesh, which is shifted off Γ, lacks the crystal's symmetry. For 107 bulk crystals with that warning, the HSE06 gaps were within 0.1 eV of VASP's. Its effect on the slabs is untested.", "warnings": ["Nothing tests how far the two crystals would react in time, or whether this interface could be grown. Other faces, endings or oxygen contents can give very different values."], "caution": "Some of these results are doubtful; see the notes after them.", "substrate": {"formula": "Ba2MgWO6", "space_group": "Fm-3m", "lattice_lengths_A": [8.076, 8.076, 8.076], "face": "(110)", "cells_in_the_ending": 1, "outer_planes_before_relaxing": "O₂, Ba₂MgWO₂ at 1.4 Å, O₄ at 2.8 Å (the cut goes through a plane of O₄, and leaves it partly filled, with O₂)", "on_the_relaxed_bare_face": "each element's outermost atom lies at a depth of 0.0 Å for O, 1.1 Å for W, 1.3 Å for Ba and 1.6 Å for Mg", "hse06_gap_eV": 4.29, "r2scan_rvv10_gap_without_spin_orbit_coupling_eV": 3.31, "spin_orbit_coupling_included": true, "bare_ionisation_energy_eV": 7.06, "bare_electron_affinity_eV": 2.77}, "film": {"formula": "BeTe", "space_group": "F-43m", "lattice_lengths_A": [5.645, 5.645, 5.645], "face": "(110)", "cells_in_the_ending": 1, "outer_planes_before_relaxing": "BeTe, BeTe at 2.0 Å", "on_the_relaxed_bare_face": "each element's outermost atom lies at a depth of 0.0 Å for Te and 0.6 Å for Be", "note": "The lattice lengths are the unstrained crystal's, and the bare levels the strained film's.", "hse06_gap_eV": 2.38, "r2scan_rvv10_gap_without_spin_orbit_coupling_eV": 2.3, "spin_orbit_coupling_included": true, "bare_ionisation_energy_eV": 5.47, "bare_electron_affinity_eV": 3.09}, "fit": "2 cells of BeTe(110) on 1 of Ba₂MgWO₆(110), with [001] along [1-10], in 46.1 Å² and 110 atoms; the film is strained by +1.2% and +1.2% in the plane and −0.4% along its normal", "values": {"valence_offset_eV": 3.38, "conduction_offset_eV": 1.47, "work_of_separation_J_per_m2": 0.83, "shortest_distance_across_A": 1.55, "interface_dipole_eV": 1.79, "alignment": "staggered (type II), with the lower conduction edge in Ba₂MgWO₆ and the higher valence edge in BeTe"}, "standard_errors": {}, "definitions": {"valence_offset_eV": "The film's valence edge less the substrate's.", "conduction_offset_eV": "The film's conduction edge less the substrate's.", "work_of_separation_J_per_m2": "The energy to part the interface into two relaxed slabs, with the film still strained.", "shortest_distance_across_A": "The shortest distance between an atom of the substrate and one of the film.", "interface_dipole_eV": "How far joining raises the film's levels against the substrate's, from where a common vacuum level puts them."}, "search": ["the learned potential PET-MAD, with D3's dispersion, relaxed 32 placings, and has a work of separation of 0.93 J/m² for this one", "Ba₂MgWO₆ ends, before relaxing and in one cell of its face, in O₂, Ba₂MgWO₂ at 1.4 Å, O₄ at 2.8 Å (the cut goes through a plane of O₄, and leaves it partly filled, with O₂)", "BeTe ends, before relaxing and in one cell of its face, in BeTe, BeTe at 2.0 Å"], "other_endings": [], "bonding": "shortest distance across 1.55 Å (Be–O, the film's atom first); contacts within 1.17 times their covalent radii and 0.7 Å of both atoms' shortest: Be–O 2.2 per nm² at 1.55 Å, Te–Ba 4.3 per nm² at 3.38 Å", "structure": {"cell_A": [[5.71, 0.0, 0.0], [0.0, 8.076, 0.0], [0.0, 0.0, 53.76]], "symbols": "O O Ba Ba Mg W O O O O O O Ba Ba Mg W O O O O O O Ba Ba Mg W O O O O O O Ba Ba Mg W O O O O O O Ba Ba Mg W O O O O O O Ba Ba Mg W O O O O O O Ba Ba Mg W O O O O Be Te Be Te Be Te Be Te Be Te Be Te Be Te Be Te Be Te Be Te Be Te Be Te Be Te Be Te Be Te Be Te Be Te Be Te Be Te Be Te", "substrate_atoms": 70, "positions_from_the_learned_potential_A": [[4.3, 4.04, 7.02], [1.41, 4.04, 7.02], [2.86, 2.2, 8.31], [2.86, 5.88, 8.31], [5.71, 0.0, 8.6], [5.71, 4.04, 8.13], [5.71, 6.05, 8.27], [5.71, 2.03, 8.27], [1.37, 4.04, 9.68], [4.34, 4.04, 9.68], [1.54, 8.07, 9.75], [4.17, 8.07, 9.75], [0.0, 5.98, 11.12], [0.0, 2.1, 11.12], [2.85, 4.04, 11.14], [2.86, 0.0, 11.18], [2.85, 1.92, 11.16], [2.85, 6.16, 11.16], [4.22, 0.0, 12.52], [1.49, 0.0, 12.52], [4.35, 4.04, 12.64], [1.36, 4.04, 12.64], [2.86, 2.02, 14.01], [2.86, 6.06, 14.01], [0.0, 0.0, 14.01], [0.0, 4.04, 14.01], [0.0, 5.97, 14.01], [0.0, 2.11, 14.01], [1.36, 4.04, 15.37], [4.35, 4.04, 15.37], [1.49, 0.0, 15.5], [4.22, 0.0, 15.5], [0.0, 6.06, 16.86], [0.0, 2.02, 16.86], [2.86, 4.04, 16.86], [2.86, 0.0, 16.86], [2.86, 1.93, 16.86], [2.86, 6.15, 16.86], [4.22, 0.0, 18.23], [1.49, 0.0, 18.23], [4.35, 4.04, 18.35], [1.36, 4.04, 18.35], [2.86, 2.02, 19.72], [2.86, 6.06, 19.72], [0.0, 0.0, 19.72], [0.0, 4.04, 19.72], [0.0, 5.97, 19.72], [0.0, 2.11, 19.72], [1.36, 4.04, 21.08], [4.35, 4.04, 21.08], [1.48, 0.0, 21.26], [4.23, 8.07, 21.25], [5.7, 6.0, 22.59], [5.71, 2.08, 22.59], [2.85, 4.04, 22.59], [2.86, 0.0, 22.57], [2.86, 1.92, 22.59], [2.86, 6.16, 22.59], [4.19, 8.07, 23.99], [1.56, 0.0, 24.02], [4.29, 4.04, 24.15], [1.31, 4.04, 24.01], [2.89, 2.13, 25.43], [2.89, 5.95, 25.42], [0.02, 8.07, 25.16], [0.08, 4.04, 25.54], [0.0, 6.02, 25.43], [0.0, 2.06, 25.44], [1.5, 4.04, 26.61], [4.49, 4.04, 26.94], [1.05, 2.03, 46.12], [5.65, 0.01, 46.74], [4.32, 0.02, 44.68], [2.9, 2.03, 44.62], [1.44, 2.03, 42.63], [0.03, 0.01, 42.65], [4.31, 0.01, 40.67], [2.89, 2.03, 40.67], [1.46, 2.03, 38.68], [0.04, 0.01, 38.68], [4.31, 0.01, 36.69], [2.89, 2.03, 36.69], [1.46, 2.03, 34.7], [0.04, 0.01, 34.7], [4.28, 0.01, 32.75], [2.89, 2.05, 32.74], [1.42, 2.09, 30.77], [0.09, 0.01, 30.84], [3.98, 0.01, 29.37], [2.83, 1.96, 28.83], [1.05, 6.07, 46.12], [5.65, 4.05, 46.74], [4.32, 4.05, 44.68], [2.9, 6.07, 44.62], [1.44, 6.07, 42.63], [0.03, 4.05, 42.65], [4.31, 4.05, 40.67], [2.89, 6.07, 40.67], [1.46, 6.07, 38.68], [0.04, 4.05, 38.68], [4.31, 4.05, 36.69], [2.89, 6.07, 36.69], [1.46, 6.07, 34.7], [0.04, 4.05, 34.7], [4.34, 4.05, 32.65], [2.89, 6.05, 32.74], [1.42, 6.01, 30.77], [5.69, 4.05, 30.59], [4.13, 4.05, 28.41], [2.83, 6.14, 28.82]], "relaxed_positions_A": [[4.3, 4.04, 7.02], [1.41, 4.04, 7.02], [2.86, 2.2, 8.31], [2.86, 5.88, 8.31], [5.71, 0.0, 8.6], [5.71, 4.04, 8.13], [5.71, 6.05, 8.27], [5.71, 2.03, 8.27], [1.37, 4.04, 9.68], [4.34, 4.04, 9.68], [1.54, 8.07, 9.75], [4.17, 8.07, 9.75], [0.0, 5.98, 11.12], [0.0, 2.1, 11.12], [2.85, 4.04, 11.14], [2.86, 0.0, 11.18], [2.85, 1.92, 11.16], [2.85, 6.16, 11.16], [4.22, 0.0, 12.52], [1.49, 0.0, 12.52], [4.35, 4.04, 12.64], [1.36, 4.04, 12.64], [2.86, 2.02, 14.01], [2.86, 6.06, 14.01], [0.0, 0.0, 14.01], [0.0, 4.04, 14.01], [0.0, 5.97, 14.01], [0.0, 2.11, 14.01], [1.36, 4.04, 15.37], [4.35, 4.04, 15.37], [1.49, 0.0, 15.5], [4.22, 0.0, 15.5], [0.0, 6.06, 16.86], [0.0, 2.02, 16.86], [2.86, 4.04, 16.86], [2.86, 0.0, 16.86], [2.86, 1.93, 16.86], [2.86, 6.15, 16.86], [4.22, 0.0, 18.23], [1.49, 0.0, 18.23], [4.35, 4.04, 18.35], [1.36, 4.04, 18.35], [2.86, 2.02, 19.72], [2.86, 6.06, 19.72], [0.0, 0.0, 19.72], [0.0, 4.04, 19.72], [0.0, 5.97, 19.72], [0.0, 2.11, 19.72], [1.36, 4.04, 21.08], [4.35, 4.04, 21.08], [1.48, 0.0, 21.25], [4.23, 8.08, 21.23], [5.71, 5.99, 22.61], [5.71, 2.09, 22.61], [2.86, 4.04, 22.6], [2.87, 0.0, 22.56], [2.86, 1.92, 22.56], [2.86, 6.16, 22.56], [4.21, 8.08, 23.98], [1.56, 0.0, 24.01], [4.3, 4.04, 24.14], [1.32, 4.04, 24.0], [2.9, 2.12, 25.41], [2.9, 5.95, 25.41], [0.03, 8.08, 25.19], [0.07, 4.04, 25.56], [0.0, 6.02, 25.42], [0.0, 2.06, 25.43], [1.52, 4.04, 26.59], [4.52, 4.04, 26.95], [0.98, 2.03, 46.13], [5.58, 0.01, 46.75], [4.25, 0.01, 44.69], [2.83, 2.03, 44.63], [1.38, 2.03, 42.64], [-0.04, 0.01, 42.66], [4.24, 0.01, 40.68], [2.83, 2.03, 40.68], [1.39, 2.03, 38.69], [-0.03, 0.01, 38.69], [4.24, 0.01, 36.7], [2.83, 2.03, 36.7], [1.39, 2.03, 34.71], [-0.03, 0.01, 34.71], [4.21, 0.01, 32.77], [2.83, 2.05, 32.74], [1.36, 2.08, 30.78], [0.03, 0.01, 30.84], [3.92, 0.01, 29.38], [2.76, 1.95, 28.79], [0.98, 6.07, 46.13], [5.58, 4.05, 46.75], [4.25, 4.05, 44.69], [2.83, 6.07, 44.63], [1.38, 6.07, 42.64], [-0.04, 4.05, 42.66], [4.24, 4.04, 40.68], [2.83, 6.07, 40.68], [1.39, 6.06, 38.69], [-0.03, 4.05, 38.69], [4.24, 4.04, 36.7], [2.83, 6.07, 36.7], [1.39, 6.06, 34.71], [-0.03, 4.05, 34.71], [4.28, 4.05, 32.67], [2.83, 6.04, 32.74], [1.36, 6.01, 30.78], [5.64, 4.05, 30.6], [4.1, 4.04, 28.44], [2.76, 6.14, 28.79]], "largest_force_eV_per_A": 0.033}, "notes_on_the_results": {"warnings": ["Ba₂MgWO₆'s bare levels, and so the dipole, are those of its partly filled plane, and may be far from a real surface's. So may the line-up, where the crystals hardly bond."]}, "run_times": ["structure search with the learned potential PET-MAD and D3 (110 atoms): 245 s on 16 vCPUs (AMD EPYC).", "r²SCAN+rVV10 potentials and edges of a bulk crystal in our DFT code, 2 runs (2 to 10 atoms): 4 to 14 s each on 16 vCPUs (AMD EPYC).", "HSE06 band edges of a bulk crystal in our DFT code, 2 runs (2 to 10 atoms): 6 to 14 s each on 16 vCPUs (AMD EPYC, Intel Xeon).", "r²SCAN+rVV10 relaxation of a slab in our DFT code, 3 runs (40 to 110 atoms): 50 to 522 s each on 16 vCPUs (Intel Xeon).", "r²SCAN+rVV10 single point of a slab in our DFT code, 3 runs (40 to 110 atoms): 38 to 145 s each on 16 vCPUs (AMD EPYC, Intel Xeon)."]}